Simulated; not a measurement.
{"series": "The (0001) films of Co (hcp), with O on the upper face", "what_changes": "the thickness", "about": "These values are gathered from the members' own records, and the series may have further members that aren't given here. A pair of members is compared in the methods that have both. The methods disagree on it if two put it in opposite orders, each by more than any stated margin, and it's otherwise too close to tell if one is within that margin. Signs are counted likewise. A percentage is null where the mean size is within the margin. Agreement between methods doesn't show that they're right.", "quantities": [{"quantity": "the ballistic conductance per area along [11-20], in 1/(fΩ m²)", "methods_and_checks": ["Plane-wave DFT in VASP, for perfect, free-standing cuts through the crystal, relaxed in PBEsol, and scaled to each other method's lattice. The cover has one atom in every 2 repeats of the bare film, or 9.6 per nm². It's perfectly ordered, so it changes the bands but scatters nothing. Its atoms lie 2.5 Å apart, in rows that are 4.3 Å apart and run at 60° to [11-20] and 30° to [1-100]. Sizes are nominal. The ballistic conductance counts the open channels at 300 K, and isn't a resistivity. It hasn't been checked against measurements."], "members": [{"member": "0.79 nm, of Co8O", "note": "Of the bare film. A start with moments didn't settle or gave no result, so a lower magnetic state may be missed.", "PBEsol": 0.931, "r²SCAN": 0.772, "RPBE": 0.794}, {"member": "1.19 nm, of Co12O", "note": "Of the bare film. A start with moments didn't settle or gave no result, so a lower magnetic state may be missed.", "PBEsol": 0.873, "r²SCAN": 0.736, "RPBE": 0.828}], "agreement": {"margin": 0.03, "all methods": {"on_each_member's_sign": {"agree": 2, "disagree": 0}, "on_each_pair's_order": {"agree": 0, "disagree": 1}}, "r²SCAN against PBEsol": {"on_each_member's_sign": {"agree": 2, "disagree": 0}, "on_each_pair's_order": {"agree": 1, "disagree": 0}, "mean_difference": -0.148, "mean_absolute_difference_as_percent_of_the_mean_size": 16.4, "mean_absolute_difference_in_changes_between_members_as_percent_of_their_mean_size": 37.9}, "RPBE against PBEsol": {"on_each_member's_sign": {"agree": 2, "disagree": 0}, "on_each_pair's_order": {"agree": 0, "disagree": 1}, "mean_difference": -0.091, "mean_absolute_difference_as_percent_of_the_mean_size": 10.1, "mean_absolute_difference_in_changes_between_members_as_percent_of_their_mean_size": 158.6}}}, {"quantity": "the ballistic conductance per area along [1-100], in 1/(fΩ m²)", "methods_and_checks": ["Plane-wave DFT in VASP, for perfect, free-standing cuts through the crystal, relaxed in PBEsol, and scaled to each other method's lattice. The cover has one atom in every 2 repeats of the bare film, or 9.6 per nm². It's perfectly ordered, so it changes the bands but scatters nothing. Its atoms lie 2.5 Å apart, in rows that are 4.3 Å apart and run at 60° to [11-20] and 30° to [1-100]. Sizes are nominal. The ballistic conductance counts the open channels at 300 K, and isn't a resistivity. It hasn't been checked against measurements."], "members": [{"member": "0.79 nm, of Co8O", "note": "Of the bare film. A start with moments didn't settle or gave no result, so a lower magnetic state may be missed.", "PBEsol": 1.04, "r²SCAN": 0.823, "RPBE": 0.862}, {"member": "1.19 nm, of Co12O", "note": "Of the bare film. A start with moments didn't settle or gave no result, so a lower magnetic state may be missed.", "PBEsol": 0.984, "r²SCAN": 0.795, "RPBE": 0.911}], "agreement": {"margin": 0.03, "all methods": {"on_each_member's_sign": {"agree": 2, "disagree": 0}, "on_each_pair's_order": {"agree": 0, "disagree": 1}}, "r²SCAN against PBEsol": {"on_each_member's_sign": {"agree": 2, "disagree": 0}, "on_each_pair's_order": {"agree": 0, "disagree": 0, "too_close_to_tell": 1}, "mean_difference": -0.203, "mean_absolute_difference_as_percent_of_the_mean_size": 20.1, "mean_absolute_difference_in_changes_between_members_as_percent_of_their_mean_size": 50.0}, "RPBE against PBEsol": {"on_each_member's_sign": {"agree": 2, "disagree": 0}, "on_each_pair's_order": {"agree": 0, "disagree": 1}, "mean_difference": -0.126, "mean_absolute_difference_as_percent_of_the_mean_size": 12.4, "mean_absolute_difference_in_changes_between_members_as_percent_of_their_mean_size": 187.5}}}, {"quantity": "the adsorption energy over half a molecule, in eV", "methods_and_checks": ["Plane-wave DFT in VASP, for perfect, free-standing cuts through the crystal, relaxed in PBEsol, and scaled to each other method's lattice. The cover has one atom in every 2 repeats of the bare film, or 9.6 per nm². It's perfectly ordered, so it changes the bands but scatters nothing. Its atoms lie 2.5 Å apart, in rows that are 4.3 Å apart and run at 60° to [11-20] and 30° to [1-100]. Sizes are nominal. The ballistic conductance counts the open channels at 300 K, and isn't a resistivity. It hasn't been checked against measurements."], "members": [{"member": "0.79 nm, of Co8O", "note": "Of the bare film. A start with moments didn't settle or gave no result, so a lower magnetic state may be missed.", "PBEsol": -2.5, "r²SCAN": -2.35, "RPBE": -1.95}, {"member": "1.19 nm, of Co12O", "note": "Of the bare film. A start with moments didn't settle or gave no result, so a lower magnetic state may be missed.", "PBEsol": -2.52, "r²SCAN": -2.37, "RPBE": -1.97}], "agreement": {"margin": 0.03, "all methods": {"on_each_member's_sign": {"agree": 2, "disagree": 0}, "on_each_pair's_order": {"agree": 0, "disagree": 0, "too_close_to_tell": 1}}, "r²SCAN against PBEsol": {"on_each_member's_sign": {"agree": 2, "disagree": 0}, "on_each_pair's_order": {"agree": 0, "disagree": 0, "too_close_to_tell": 1}, "mean_difference": 0.15, "mean_absolute_difference_as_percent_of_the_mean_size": 6.0, "mean_absolute_difference_in_changes_between_members_as_percent_of_their_mean_size": null}, "RPBE against PBEsol": {"on_each_member's_sign": {"agree": 2, "disagree": 0}, "on_each_pair's_order": {"agree": 0, "disagree": 0, "too_close_to_tell": 1}, "mean_difference": 0.55, "mean_absolute_difference_as_percent_of_the_mean_size": 21.9, "mean_absolute_difference_in_changes_between_members_as_percent_of_their_mean_size": null}}}]}